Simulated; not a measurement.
{"formula": "RbEu2Cl6", "space_group": "P-31m", "property": "Bader charges", "method": {"name": "r²SCAN+rVV10, with Bader's analysis of the density", "program": "our DFT code", "known_error": "In our tests on over 100 crystals, our DFT code's and VASP's mean charges of an element differed by 0.01 e in the median, and by about 0.3 e at most, in perchlorates, where our DFT code's match a calculation with all the electrons."}, "notes": ["A Bader charge is not an oxidation state: in a salt it's usually smaller, and in an alloy it also counts how the atoms share the space.", "Our own script averages the atoms' charges, and gives any maximum of the density on a bond between two like atoms of a non-metal or metalloid to those atoms.", "Electrons between the atoms, as in an electride, count as an atom's unless the density has a maximum there.", "The remaining notes are on the crystal's structure and ground state.", "r²SCAN can make the volume of a compound of divalent Eu 5% too small."], "caution": "The crystal's structure or ground state is in some doubt; see the notes after the results.", "structure": {"cell": {"a": 7.316, "c": 6.577}, "sites": [["Rb", "1a", 0, 0, 0], ["Eu", "2d", "1/3", "2/3", 0.5], ["Cl", "6k", 0.3732, 0, 0.267]], "relaxed_in": "r²SCAN+rVV10", "starting_structure": "a guess, made by putting other elements into another crystal's structure, and relaxing or resizing it with learned potentials"}, "values": {"mean_charges_e": {"Rb": 0.88, "Eu": 1.86, "Cl": -0.77}, "mean_basin_volumes_Å3": {"Rb": 29.1, "Eu": 18.5, "Cl": 37.6}}, "ground_state": {"method": "r²SCAN+rVV10", "program": "our DFT code", "energy_above_hull_meV_per_atom": 33, "magnetic_order": "ferromagnetic", "kind_of_order_is_decided_in_this_method": false}, "notes_on_the_results": {"notes": ["The basins leave out 4% of the cell, where the density is under 0.001 electrons per bohr³.", "The remaining notes are on the crystal's structure and ground state.", "The magnetic order is undecided, since the lowest states are too close to rank with confidence.", "r²SCAN puts europium's filled 4f states too high, which often closes a gap, and then makes its magnetic order unreliable. In that functional the crystal's electrons nearly fill whole bands, so the real one may well be a semiconductor.", "r²SCAN+rVV10 can choose the wrong magnetic order in a metal."]}, "run_times": {"this_property": ["Our DFT code, r²SCAN+rVV10 single point with Bader charges (9 atoms, 324 k-points, spin-polarised): 44 s on 16 vCPUs (Intel Xeon)."]}}